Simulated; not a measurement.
{"title": "Ar dissolved in ScAl, between its sites and at its vacancies", "series": ["Ar in intermetallic compounds, at vacancies", "Ar in intermetallic compounds, between the sites", "Light impurities in ScAl, at Al vacancies", "Light impurities in ScAl, at Sc vacancies", "Light impurities in ScAl, between the sites"], "method": "Plane-wave PAW DFT in VASP 6.6.1, in a neutral periodic cell of the ideal crystal, of fixed size, with no spin–orbit coupling. The supercells have no spin, though PBEsol tested the guest's main structures for a moment. The learned potentials PET-OMat-S 1.0 and PET-MAD-S 1.6 proposed structures and shaped the optimiser's steps, and give none of the values. r²SCAN relaxed them with quicker settings: a coarse 2×2×2 k-mesh, a smearing of 0.2 eV, a cutoff of 400 eV, and softer PAW datasets, some with fewer semicore shells. Those also gave the guest's force constants, by central differences with the host held still. Its final energies are single points at 500 eV, with the recommended or harder datasets, on a 4×4×4 mesh in the coarse mesh's density (Harris's energy), extrapolated from a smearing of 0.1 eV to none. For those each structure was given any symmetry that it had within 0.1 Å, and stretched to those datasets' lattice, which was relaxed at 800 eV. r²SCAN+rVV10, PBEsol and RPBE gave single points at those structures on the coarse mesh, stretched to each one's own lattice (for r²SCAN+rVV10 only to first order, by the pressure), and take r²SCAN's correction for the mesh and its force constants. Each relaxed its own gases and elements.", "search": "Each potential relaxed the guest from starts all over the crystal and within 2.8 Å of each vacancy, and shook the lowest forms. Forms with a neighbour of another element in the vacancy, and the guest at that neighbour's site, were also sought. r²SCAN screened the unlike low ones by single points, and relaxed the likeliest. A lower form can be missed, and the guest meets no other defect or guest. Twenty random cases were searched again, harder and from another seed but with the same potentials. They gave no lower interstitial, and one trap that was 0.04 eV lower. ", "definitions": "A solution energy is that of putting one guest atom in the crystal, in the lowest form found, and is positive where that costs energy. It's static unless it has the zero-point energies, of the guest and the gas alone. At a vacancy the guest may take the empty site or lie beside it, and the removed atom joins its own pure element (face-centred cubic Al; hexagonal close-packed Sc), so those energies are lower in a crystal that is poor in that element, and the sites are not for one equilibrium. A binding energy is that gained when an interstitial guest meets a vacancy that is already there. A solubility is the guests per host atom in equilibrium with 1 bar of each named gas, for an ideal gas and guests that don't meet. Above about −2 it only says how far the guest's activity must fall for the solution to be dilute, and any compound that the guest forms with the host would cap it. Values at a temperature count the guest's own harmonic vibrations and its equivalent places, but not the host's vibrations, expansion, melting or changes of phase, which can be worth a decade or two. A relaxation volume is the defect's swelling of the crystal at a fixed shape: the rise in the cell's pressure times its volume, over the bulk modulus for an even scaling of the perfect crystal. A free crystal's can differ much where the crystal is anisotropic or its atoms shift under pressure, and a small one even in sign. The strain energy is roughly what the even swelling would release, and hasn't been taken off.", "known_errors": "We found no sound measurement for this sort of guest and host, so these values are unchecked. In tests, a still finer mesh moved solution and binding energies by up to 0.07 eV (6%) in eight cases, harder datasets at 600 eV by up to 0.04 eV (1%) in six, and a self-consistent density moved five solution energies by up to 0.03 eV (1%). Seventeen metals' vacancies were within 3% of a second program's. The fine mesh's own correction can be 0.6 eV (20 to 60%), so the other methods, which borrow it, aren't wholly independent. The cell's size wasn't tested. Relaxation volumes come from the coarse mesh, and were up to 12% off for five interstitials, and probably about 20% for copper's vacancy, though one doubtful test gave 50%.", "host": {"name": "ScAl", "structure": "CsCl type", "space_group": "Pm-3m (221)", "r²SCAN lattice constants, Å": [3.372, 3.372, 3.372], "r²SCAN bulk modulus, under a uniform stretch with no relaxation, GPa": 83, "supercell": "108 sites, about 14 Å or more from their images", "formation energy, eV per atom": {"r²SCAN": -0.48, "r²SCAN+rVV10": -0.49, "PBEsol": -0.46, "RPBE": -0.43}, "r²SCAN mean Bader charges, e": {"Sc": 1.28, "Al": -1.28}}, "forms": {"as an interstitial": {"solution energy, eV": {"from Ar gas": {"static": {"r²SCAN": 7.5, "r²SCAN+rVV10": 7.34, "PBEsol": 7.01, "RPBE": 7.6}, "with zero-point energies": {"r²SCAN": 7.54, "r²SCAN+rVV10": 7.38, "PBEsol": 7.06, "RPBE": 7.64}}}, "agreement": "r²SCAN, r²SCAN+rVV10, PBEsol and RPBE put the static solution energy from Ar gas from 7.01 to 7.60 eV, a spread of 8% of r²SCAN's value.", "log₁₀ of the solubility in this form": {"under Ar": {"100 °C": {"r²SCAN": -108.2, "r²SCAN+rVV10": -106.1, "PBEsol": -101.7, "RPBE": -109.6}, "400 °C": {"r²SCAN": -63.0, "r²SCAN+rVV10": -61.8, "PBEsol": -59.4, "RPBE": -63.7}, "800 °C": {"r²SCAN": -41.9, "r²SCAN+rVV10": -41.2, "PBEsol": -39.7, "RPBE": -42.4}}}, "r²SCAN's lowest form": {"form": "The guest lies 1.69 Å from the nearest site, which is one of Al. Sites with no atom of their own within 0.7 Å: Al (1.7 Å from the guest), Al (1.7 Å from the guest). An atom of Al (2.4 Å from the guest) lies off the sites, or shares one. An atom of Al (2.4 Å from the guest) lies off the sites, or shares one.", "guest's nearest atoms' distances, Å": {"Al": [2.41, 2.41], "Sc": [2.53, 2.53, 2.53, 2.53]}, "guest's Bader charge, e": -0.59, "guest's Bader volume, Å³": 17.3, "quanta of the guest's vibrations, meV": [29, 30, 30], "relaxation volume, Å³": 29.3, "strain energy of the fixed cell, eV": 0.11, "atoms around the guest (x y z from it, Å)": "Al 0.00 2.41 0.00; Al 0.00 -2.41 0.00; Sc -1.79 0.00 1.79; Sc 1.79 0.00 -1.79; Sc -1.79 0.00 -1.79; Sc 1.79 0.00 1.79; Al 0.00 -1.73 3.34; Al -3.34 -1.73 0.00"}}, "at the Al vacancy": {"lone vacancy's formation energy, eV": {"r²SCAN": 1.44, "r²SCAN+rVV10": 1.51, "PBEsol": 1.54, "RPBE": 1.26}, "solution energy, with the making of the vacancy, eV": {"from Ar gas": {"static": {"r²SCAN": 5.61, "r²SCAN+rVV10": 5.48, "PBEsol": 5.28, "RPBE": 5.64}, "with zero-point energies": {"r²SCAN": 5.64, "r²SCAN+rVV10": 5.51, "PBEsol": 5.31, "RPBE": 5.67}}}, "binding energy, eV": {"static": {"r²SCAN": 3.33, "r²SCAN+rVV10": 3.37, "PBEsol": 3.27, "RPBE": 3.22}, "with zero-point energies": {"r²SCAN": 3.35, "r²SCAN+rVV10": 3.38, "PBEsol": 3.29, "RPBE": 3.23}}, "agreement": "r²SCAN, r²SCAN+rVV10, PBEsol and RPBE put the static binding energy from 3.22 to 3.37 eV, a spread of 5% of r²SCAN's value.", "log₁₀ of the vacancies per host atom that would trap half of the guests": {"100 °C": {"r²SCAN": -46.2, "r²SCAN+rVV10": -46.6, "PBEsol": -45.4, "RPBE": -44.7}, "400 °C": {"r²SCAN": -26.1, "r²SCAN+rVV10": -26.4, "PBEsol": -25.7, "RPBE": -25.3}, "800 °C": {"r²SCAN": -16.8, "r²SCAN+rVV10": -17.0, "PBEsol": -16.5, "RPBE": -16.3}}, "in r²SCAN": {"form": "The guest lies 0.73 Å from the nearest site, which is one of Al. Site with no atom of its own within 0.7 Å: Al (0.7 Å from the guest).", "guest's nearest atoms' distances, Å": {"Sc": [2.65, 2.65, 2.65, 2.65, 3.37, 3.37, 3.37, 3.37], "Al": [2.94]}, "guest's Bader charge, e": -0.37, "guest's Bader volume, Å³": 18.4, "quanta of the guest's vibrations, meV": [16, 21, 21], "relaxation volume, Å³": 15.8, "strain energy of the fixed cell, eV": 0.03, "atoms around the guest (x y z from it, Å)": "Sc 1.75 -1.75 -0.95; Sc -1.75 1.75 -0.95; Sc -1.75 -1.75 -0.95; Sc 1.75 1.75 -0.95; Al 0.00 0.00 -2.94; Sc 1.67 1.67 2.41; Sc 1.67 -1.67 2.41; Sc -1.67 1.67 2.41; Sc -1.67 -1.67 2.41; Al 0.00 -3.38 0.74; Al -3.38 0.00 0.74; Al 3.38 0.00 0.74; Al 0.00 3.38 0.74"}}, "at the Sc vacancy": {"lone vacancy's formation energy, eV": {"r²SCAN": 1.27, "r²SCAN+rVV10": 1.33, "PBEsol": 1.32, "RPBE": 1.06}, "solution energy, with the making of the vacancy, eV": {"from Ar gas": {"static": {"r²SCAN": 5.02, "r²SCAN+rVV10": 4.92, "PBEsol": 4.82, "RPBE": 4.99}, "with zero-point energies": {"r²SCAN": 5.05, "r²SCAN+rVV10": 4.95, "PBEsol": 4.84, "RPBE": 5.01}}}, "binding energy, eV": {"static": {"r²SCAN": 3.74, "r²SCAN+rVV10": 3.75, "PBEsol": 3.51, "RPBE": 3.67}, "with zero-point energies": {"r²SCAN": 3.76, "r²SCAN+rVV10": 3.76, "PBEsol": 3.53, "RPBE": 3.69}}, "agreement": "r²SCAN, r²SCAN+rVV10, PBEsol and RPBE put the static binding energy from 3.51 to 3.75 eV, a spread of 6% of r²SCAN's value.", "log₁₀ of the vacancies per host atom that would trap half of the guests": {"100 °C": {"r²SCAN": -51.0, "r²SCAN+rVV10": -51.1, "PBEsol": -47.9, "RPBE": -50.0}, "400 °C": {"r²SCAN": -28.4, "r²SCAN+rVV10": -28.5, "PBEsol": -26.7, "RPBE": -27.9}, "800 °C": {"r²SCAN": -18.0, "r²SCAN+rVV10": -18.0, "PBEsol": -16.9, "RPBE": -17.7}}, "in r²SCAN": {"form": "The guest is on a site of Sc, 0.1 Å from its centre.", "guest's nearest atoms' distances, Å": {"Al": [3.1, 3.1, 3.11, 3.11, 3.11, 3.11, 3.11, 3.11], "Sc": [3.14, 3.14, 3.27, 3.27, 3.37, 3.37]}, "guest's Bader charge, e": -0.26, "guest's Bader volume, Å³": 19.3, "quanta of the guest's vibrations, meV": [18, 19, 20], "relaxation volume, Å³": 13.0, "strain energy of the fixed cell, eV": 0.02, "atoms around the guest (x y z from it, Å)": "Al 1.76 -1.85 1.76; Al 1.76 1.85 1.76; Al -1.88 1.80 1.70; Al -1.88 -1.80 1.70; Al 1.70 1.80 -1.88; Al 1.70 -1.80 -1.88; Al -1.82 -1.75 -1.82; Al -1.82 1.75 -1.82; Sc -0.06 0.00 3.14; Sc 3.14 0.00 -0.06; Sc -0.06 -3.27 -0.06; Sc -0.06 3.27 -0.06; Sc -3.37 0.00 -0.06; Sc -0.06 0.00 -3.37"}}}, "run_times": ["a perfect crystal, relaxed in r²SCAN in VASP, 4 runs (1 to 2 atoms): 33 to 265 s each on 32 vCPUs (AMD EPYC, Intel Xeon).", "a perfect crystal, relaxed in PBEsol in VASP, 3 runs (1 to 2 atoms): 27 to 106 s each on 32 vCPUs (AMD EPYC).", "a perfect crystal, relaxed in RPBE in VASP, 3 runs (1 to 2 atoms): 27 to 97 s each on 32 vCPUs (AMD EPYC).", "a perfect crystal, relaxed in r²SCAN+rVV10 in VASP, 3 runs (1 to 2 atoms): 52 to 306 s each on 32 vCPUs (AMD EPYC).", "a reference gas, relaxed in r²SCAN in VASP, with its vibrations (1 atoms): 55 s on 16 vCPUs (AMD EPYC).", "a reference gas, relaxed in PBEsol in VASP, with its vibrations (1 atoms): 25 s on 16 vCPUs (Intel Xeon).", "a reference gas, relaxed in RPBE in VASP, with its vibrations (1 atoms): 31 s on 16 vCPUs (AMD EPYC).", "a reference gas, relaxed in r²SCAN+rVV10 in VASP, with its vibrations (1 atoms): 80 s on 16 vCPUs (Intel Xeon).", "single points in r²SCAN and r²SCAN+rVV10 in VASP, with Bader charges by critic2, and r²SCAN's levels on the fine mesh, 8 runs (107 to 109 atoms): 3,251 to 7,852 s each on 32 vCPUs (AMD EPYC, Intel Xeon).", "a PBEsol single point in VASP, on the coarse mesh, 8 runs (107 to 109 atoms): 662 to 1,284 s each on 16 vCPUs (AMD EPYC, Intel Xeon).", "a RPBE single point in VASP, on the coarse mesh, 8 runs (107 to 109 atoms): 746 to 1,394 s each on 16 vCPUs (AMD EPYC, Intel Xeon).", "a search for forms and paths with the learned potential PET-OMat-S 1.0, which only proposes structures (109 atoms): 301 s on 8 vCPUs (Intel Xeon).", "a search for forms and paths with the learned potential PET-MAD-S 1.6, which only proposes structures (109 atoms): 595 s on 8 vCPUs (AMD EPYC).", "the choice of the next runs, with any further paths from the learned potential PET-OMat-S 1.0, 8 runs: 2 to 4 s each on 4 vCPUs (AMD EPYC, Intel Xeon).", "a r²SCAN single point in VASP, to screen a proposed structure, 33 runs (107 to 109 atoms): 648 to 3,301 s each on 16 vCPUs (AMD EPYC, Intel Xeon).", "a r²SCAN relaxation in VASP, with the guest's force constants, 5 runs (108 to 109 atoms): 3,342 to 9,508 s each on 32 vCPUs (AMD EPYC, Intel Xeon).", "a r²SCAN search for a saddle in VASP, with the guest's force constants and a descent to its ends, 3 runs (109 atoms): 7,670 to 9,443 s each on 32 vCPUs (AMD EPYC, Intel Xeon).", "a r²SCAN search for a saddle in VASP, from an elastic band, with the guest's force constants and a descent to its ends, 3 runs (109 atoms): 20,754 to 22,875 s each on 32 vCPUs (AMD EPYC, Intel Xeon).", "PBEsol single points in VASP, with and without spin, 4 runs (108 to 109 atoms): 1,923 to 2,936 s each on 16 vCPUs (AMD EPYC, Intel Xeon).", "a search for single sites' forms with the learned potential PET-MAD-S 1.6, which only proposes structures, 2 runs (107 atoms): 160 to 167 s each on 4 vCPUs (AMD EPYC).", "a search for single sites' forms with the learned potential PET-OMat-S 1.0, which only proposes structures, 2 runs (107 atoms): 100 to 107 s each on 4 vCPUs (AMD EPYC).", "a r²SCAN relaxation in VASP, 2 runs (107 atoms): 1,188 to 1,536 s each on 32 vCPUs (AMD EPYC, Intel Xeon).", "a search for the guest's forms at a vacancy with the learned potential PET-OMat-S 1.0, which only proposes structures, 4 runs (108 atoms): 101 to 143 s each on 8 vCPUs (AMD EPYC).", "a search for the guest's forms at a vacancy with the learned potential PET-MAD-S 1.6, which only proposes structures, 2 runs (108 atoms): 141 to 148 s each on 8 vCPUs (Intel Xeon)."]}